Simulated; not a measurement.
{"formula": "La3AgGeTe7", "space_group": "P6_3", "property": "phonon spectrum", "method": {"name": "harmonic phonons by finite displacements in r²SCAN+rVV10", "program": "The DFT code for the forces and phonopy 4.13 for the interpolation, with our own scripts for the force constants and sums", "known_error": "In our tests of r²SCAN on insulators without moments, the highest optical frequency at Γ, without any longitudinal shift, was typically 1.3% from the measured one (91 crystals) and the entropy at 298 K 1.2% (62), with nine in ten within about 6 and 4%, but one soft polar mode was 30% too low."}, "notes": ["The force constants are from frozen waves at 4 distinct wavevectors, on a superlattice that is at least 13 Å across.", "The LO–TO splitting is from Born charges and ε∞ found by perturbation theory with r²SCAN.", "The optical frequencies at Γ are without the shift of the longitudinal modes.", "The sums over the modes are given whether or not the crystal survives to each temperature, and leave out anharmonicity and thermal expansion.", "An instability between the calculated wavevectors could be missed, as could a weak one to a uniform strain.", "The Debye temperature is that of a Debye spectrum with the same mean frequency, and can lie far from the usual one, which rests on the sound waves.", "The dispersion's lines are in the reciprocal axes of the conventional cell, and run from Γ up to the wave that doubles the primitive cell. A point with * is interpolated, which is least sure for the lowest branches, and can make a real mode imaginary. At ζ = 0 the longitudinal modes have their shift for that direction.", "The values leave out spin–orbit coupling.", "The remaining notes are on the crystal's structure and ground state.", "r²SCAN+rVV10 puts Cu's and Ag's filled d levels too high, so such a compound's gap is typically 0.6 to 1.1 eV too narrow, and can close.", "With spin–orbit coupling a gap in r²SCAN+rVV10 is usually too narrow, so it needn't be nearer the real one than the gap without."], "caution": "The crystal's structure or ground state is in some doubt; see the notes after the results.", "values": {"has_imaginary_modes": false, "highest_frequency_cm-1": 246, "optical_frequencies_at_gamma_cm-1": [35, 40, 43, 47, 47, 52, 52, 55, 56, 56, 58, 58, 61, 61, 63, 66, 67, 67, 67, 67, 74, 74, 75, 75, 87, 87, 88, 92, 92, 93, 95, 100, 100, 100, 100, 100, 104, 110, 110, 110, 112, 112, 115, 118, 118, 119, 121, 125, 126, 126, 127, 135, 135, 136, 138, 138, 138, 138, 141, 162, 162, 163, 163, 213, 213, 218, 218, 242, 245], "highest_longitudinal_frequency_at_gamma_cm-1": 246, "frequencies_at_zone_boundary_cm-1": {"M": [28, 28, 30, 30, 40, 43, 48, 49, 49, 50, 51, 52, 54, 57, 59, 61, 62, 63, 66, 66, 68, 69, 72, 73, 75, 77, 77, 80, 83, 84, 87, 89, 90, 93, 97, 98, 100, 101, 102, 107, 108, 110, 111, 111, 112, 117, 118, 122, 123, 125, 126, 128, 128, 129, 132, 134, 136, 137, 138, 139, 148, 149, 162, 163, 163, 163, 214, 217, 218, 218, 243, 244], "L": [39, 39, 43, 43, 46, 46, 49, 49, 52, 52, 56, 56, 61, 61, 62, 62, 65, 65, 69, 69, 72, 72, 76, 76, 79, 79, 82, 82, 87, 87, 91, 91, 97, 97, 98, 98, 100, 100, 104, 104, 108, 108, 110, 110, 115, 115, 122, 122, 124, 124, 126, 126, 130, 130, 131, 131, 137, 137, 139, 139, 145, 145, 162, 162, 162, 162, 216, 216, 217, 217, 245, 245], "A": [40, 40, 40, 40, 43, 43, 49, 49, 54, 54, 54, 54, 58, 58, 63, 63, 68, 68, 69, 69, 70, 70, 79, 79, 80, 80, 80, 80, 87, 87, 88, 88, 92, 92, 98, 98, 101, 101, 105, 105, 112, 112, 112, 112, 118, 118, 124, 124, 125, 125, 126, 126, 126, 126, 134, 134, 135, 135, 136, 136, 146, 146, 162, 162, 162, 162, 216, 216, 217, 217, 246, 246]}, "dispersion_cm-1": {"(ζ, 0, 0)": {"ζ = 0": [0, 0, 0, 35, 40, 43, 47, 47, 52, 52, 55, 56, 56, 58, 58, 61, 61, 63, 66, 67, 67, 67, 68, 74, 75, 75, 75, 87, 88, 88, 92, 92, 93, 95, 100, 100, 100, 100, 100, 104, 110, 110, 110, 112, 112, 115, 118, 118, 119, 121, 125, 126, 127, 131, 135, 136, 138, 138, 138, 138, 141, 154, 162, 162, 163, 163, 213, 217, 218, 218, 242, 245], "ζ = 1/4*": [16, 16, 28, 35, 38, 43, 46, 48, 48, 50, 52, 54, 56, 58, 60, 61, 62, 65, 66, 66, 67, 68, 69, 74, 74, 76, 77, 84, 86, 86, 88, 90, 93, 95, 96, 99, 100, 102, 103, 105, 109, 109, 111, 112, 113, 115, 118, 120, 121, 123, 125, 127, 128, 131, 133, 135, 137, 138, 138, 139, 143, 153, 162, 163, 163, 163, 214, 217, 218, 218, 243, 244], "ζ = 1/2": [28, 28, 30, 30, 40, 43, 48, 49, 49, 50, 51, 52, 54, 57, 59, 61, 62, 63, 66, 66, 68, 69, 72, 73, 75, 77, 77, 80, 83, 84, 87, 89, 90, 93, 97, 98, 100, 101, 102, 107, 108, 110, 111, 111, 112, 117, 118, 122, 123, 125, 126, 128, 128, 129, 132, 134, 136, 137, 138, 139, 148, 149, 162, 163, 163, 163, 214, 217, 218, 218, 243, 244]}, "(ζ, ζ, 0)": {"ζ = 0": [0, 0, 0, 35, 40, 43, 47, 47, 52, 52, 55, 56, 56, 58, 58, 61, 61, 63, 66, 67, 67, 67, 68, 74, 75, 75, 75, 87, 88, 88, 92, 92, 93, 95, 100, 100, 100, 100, 100, 104, 110, 110, 110, 112, 112, 115, 118, 118, 119, 121, 125, 126, 127, 131, 135, 136, 138, 138, 138, 138, 141, 154, 162, 162, 163, 163, 213, 217, 218, 218, 242, 245], "ζ = 1/3*": [29, 32, 35, 35, 37, 37, 43, 44, 52, 52, 55, 55, 56, 57, 57, 58, 62, 62, 63, 67, 69, 69, 72, 75, 75, 77, 79, 79, 83, 83, 86, 91, 91, 93, 95, 97, 97, 98, 107, 107, 110, 110, 110, 111, 113, 113, 122, 123, 123, 124, 126, 129, 130, 130, 133, 133, 134, 138, 138, 143, 143, 150, 163, 163, 163, 163, 214, 217, 217, 218, 243, 243], "ζ = 1/2": [28, 28, 30, 30, 40, 43, 48, 49, 49, 50, 51, 52, 54, 57, 59, 61, 62, 63, 66, 66, 68, 69, 72, 73, 75, 77, 77, 80, 83, 84, 87, 89, 90, 93, 97, 98, 100, 101, 102, 107, 108, 110, 111, 111, 112, 117, 118, 122, 123, 125, 126, 128, 128, 129, 132, 134, 136, 137, 138, 139, 148, 149, 162, 163, 163, 163, 214, 217, 218, 218, 243, 244]}, "(0, 0, ζ)": {"ζ = 0": [0, 0, 0, 36, 40, 43, 47, 47, 52, 52, 55, 56, 56, 58, 58, 61, 61, 63, 66, 67, 67, 67, 67, 74, 74, 75, 75, 87, 87, 88, 92, 92, 93, 95, 100, 100, 100, 100, 102, 106, 110, 110, 112, 112, 115, 118, 118, 119, 119, 124, 125, 126, 126, 127, 135, 135, 136, 138, 138, 138, 141, 149, 162, 162, 163, 163, 213, 213, 218, 218, 245, 246], "ζ = 1/4*": [22, 24, 35, 42, 44, 46, 47, 49, 52, 52, 55, 57, 59, 59, 60, 61, 61, 62, 67, 67, 67, 67, 72, 75, 76, 78, 82, 83, 87, 89, 90, 92, 92, 95, 97, 98, 101, 102, 102, 106, 109, 111, 112, 114, 116, 119, 120, 120, 121, 123, 126, 126, 127, 128, 133, 135, 135, 136, 136, 139, 142, 149, 162, 162, 162, 163, 214, 215, 217, 218, 245, 246], "ζ = 1/2": [40, 40, 40, 40, 43, 43, 49, 49, 54, 54, 54, 54, 58, 58, 63, 63, 68, 68, 69, 69, 70, 70, 79, 79, 80, 80, 80, 80, 87, 87, 88, 88, 92, 92, 98, 98, 101, 101, 105, 105, 112, 112, 112, 112, 118, 118, 124, 124, 125, 125, 126, 126, 126, 126, 134, 134, 135, 135, 136, 136, 146, 146, 162, 162, 162, 162, 216, 216, 217, 217, 246, 246]}}, "density_of_states": {"bin_width_cm-1": 20, "percent_of_modes": [0, 4, 15, 18, 14, 14, 18, 4, 6, 0, 6, 0, 3]}, "mean_frequency_cm-1": 105, "mean_frequency_by_element_cm-1": {"Ag": 89, "La": 96, "Ge": 181, "Te": 100}, "debye_temperature_of_the_mean_frequency_K": 202, "widest_gap_cm-1": 50, "branch_groups": [{"branches": 62, "range_cm-1": [0, 154], "kinetic_energy_percent": {"Te": 62, "La": 29}}, {"branches": 4, "range_cm-1": [162, 163], "kinetic_energy_percent": {"Ag": 52, "Te": 46}}, {"branches": 4, "range_cm-1": [213, 218], "kinetic_energy_percent": {"Ge": 71, "Te": 28}}, {"branches": 2, "range_cm-1": [242, 246], "kinetic_energy_percent": {"Ge": 74, "Te": 26}}], "zero_point_energy_meV_per_atom": 19.5, "vibrational_free_energy_meV_per_atom": {"50 K": 18, "100 K": 11, "200 K": -19, "298 K": -60, "600 K": -231, "1000 K": -518}, "vibrational_entropy_J_per_K_mol_atoms": {"50 K": 8.3, "100 K": 20.1, "200 K": 35.6, "298 K": 45.1, "600 K": 62.3, "1000 K": 75.0}, "isochoric_heat_capacity_J_per_K_mol_atoms": {"50 K": 13.2, "100 K": 20.3, "200 K": 23.6, "298 K": 24.3, "600 K": 24.8, "1000 K": 24.9}, "isochoric_specific_heat_at_298_K_J_per_g_K": 0.196, "mean_on_site_force_constant_N_per_m": {"Ag": 70, "La": 84, "Ge": 164, "Te": 89}, "rms_displacement_along_one_axis_at_298_K_Å": {"Ag": 0.153, "La": 0.101, "Ge": 0.103, "Te": 0.104}, "rms_displacement_along_one_axis_at_0_K_Å": {"Ag": 0.051, "La": 0.039, "Ge": 0.043, "Te": 0.04}, "rms_displacement_by_axis_at_298_K_Å": {"Ag": {"c": 0.21, "perpendicular to c": 0.115}, "La": {"c": 0.102, "perpendicular to c": 0.1}, "Ge": {"c": 0.091, "perpendicular to c": 0.108}, "Te": {"c": 0.103, "perpendicular to c": 0.104}}}, "structure": {"cell": {"a": 11.553, "c": 6.587}, "sites": [["Ag", "2a", 0, 0, 0], ["La", "6c", 0.1305, 0.3562, 0.0337], ["Ge", "2b", "1/3", "2/3", 0.621], ["Te", "2b", "1/3", "2/3", 0.2329], ["Te", "6c", 0.0987, 0.2679, 0.5202], ["Te", "6c", 0.0965, 0.5791, 0.7795]], "relaxed_in": "r²SCAN+rVV10", "starting_structure": "a guess, made by putting other elements into another crystal's structure, and relaxing or resizing it with learned potentials"}, "ground_state": {"method": "r²SCAN+rVV10", "program": "dft", "energy_above_hull_meV_per_atom": 4, "magnetic_order": "none"}, "notes_on_the_results": {"notes": ["The zone's boundary is listed only where a wave doubles the cell. The softest mode there has 56% of its kinetic energy on Te, 30% on La and 11% on Ag, and moves the atoms mostly perpendicular to c.", "The remaining notes are on the crystal's structure and ground state.", "The ground state's band edges weren't searched for again with spin–orbit coupling, so its gap with that may be too wide."]}, "run_times": {"this_property": ["r²SCAN+rVV10 single point, 110 runs: from 51 s (24 atoms, 96 k-points) to 7.7 min (48 atoms, 48 k-points) on 16 vCPUs, summing to 5.6 h.", "r²SCAN DFPT permittivity and Born charges with their ground state (24 atoms, 45 k-points, further k-points of its own for the field's response): 2.0 min on 16 vCPUs (AMD EPYC).", "phonopy, phonon spectrum and thermal properties from given force constants (24 atoms): 5 s on 4 vCPUs (AMD EPYC).", "phonopy, phonon density of states from given force constants (24 atoms): 3 s on 4 vCPUs (AMD EPYC).", "phonopy, phonon dispersion from given force constants (24 atoms): 2 s on 4 vCPUs (AMD EPYC).", "Together these used 91 vCPU-hours."]}}